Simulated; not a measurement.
{"film": "amorphous In–Ga–Zn oxide (In:Ga:Zn = 4:1:1)", "defect": "one F in place of an O", "method": "Plane-wave PAW DFT in our DFT code, at the one k-point (¼, ¼, ¼) and at the film's own fixed lattice. r²SCAN found the structures, with the middle of a smooth cutoff at 330 eV in the searches and then at 540 eV. HSE06, DD-PBE0 and HISS are single points at those structures, at 510 eV. DD-PBE0 has 1/ε∞ = 0.257 of exact exchange, by the film's calculated ε∞, and HISS is a double range-separated hybrid. An even number of electrons was relaxed without spin, and then tested for a lower magnetic state in r²SCAN, but not in the hybrids. \"HSE06, relaxed\" is no single point, but has each structure converged again in HSE06. At each charge DFT relaxed starting structures about the site. Where a first round of those gave a form of the wanted sort, with an even number of electrons, a learned potential proposed more. The lowest form of that sort was taken, which needn't be the lowest in the cell. Where hops were searched, it then settled, step by step, into any lower minimum that it reaches with its charge kept, either over less than 0.2 eV or, if that minimum is no hop away, by a way no higher than its lowest hop. The film wasn't annealed about it. At +1 it's the ion F⁻ at the chosen O's site, or within 2.5 Å of it. At −1, r²SCAN searched for a form that traps two further electrons on metals, of which one lies within 4.2 Å of that site or of the ion. Where there is none, or the level (+1/−1) lies over the conduction edge, it's a shallow donor as far as this search shows, and any such trap is at most metastable. Its starts had the ion at or beside its site, so that form and level are for an ion that has had no time to diffuse away. Parting into a neutral vacancy and a distant ion is often lower, and is estimated apart, where both were calculated. That adds the vacancy's formation energy to that of the added ion that is its cell's lowest in r²SCAN, with no interaction or barrier. Charge 0 wasn't searched, since all three traps of one electron that we tested gave it to the band in a larger cell. A hop moves the defect by over 1.5 Å, or changes which anions are bonded to each other. It keeps its charge all the way, and in r²SCAN has a barrier back of at least 0.15 eV. Ways on which the charge leaves for a band weren't aimed at, and don't count. A move of under 2.5 Å counts only if the ion both loses a metal and gains one. Changing places with an O was hardly searched. A hop may only cross the void that it's in, and leaving that can take several times as much, so the lowest doesn't show how mobile it is. Its hops were aimed at places between the film's atoms. Most leave its own site vacant, though an O may move in. Those by way of a second vacancy, which may be far lower, weren't searched. A hop's barrier is r²SCAN's highest saddle over the start, with no zero-point energy or correction for images. Where it has several, those within 0.1 eV of that one were tested too, and some lower ones, as where its prefactor is large. Its rate adds the waiting time over any of them that lengthens the wait by a quarter or more in some method. An untested one may still be the slowest. A rate is along that one way, and counts no time in any minimum but the start. A hop's end may fall further. A single hop may be undone, so these aren't the activation energies of diffusion. Rates are from harmonic transition-state theory with quantum modes and no thermal expansion, times Skodje and Truhlar's tunnelling factor for a parabolic barrier. A prefactor is one saddle's rate divided by exp(−barrier/kT), so it includes the zero-point energy, which the barrier leaves out. Every method's rate has r²SCAN's prefactor, in which any other mode within 15 cm⁻¹ of zero counts as 15. A hop is a site's lowest of its sort in r²SCAN, even where the defect would sooner ionise. A site has no value where none of that sort was converged, and may have none where its search suggests a lower one, so those that have one needn't be typical. Nor has it one in a method in which the hop is shallow, with a filled level at its start or a counted saddle over the conduction edge or within 0.3 eV of it. Of a site's hops that end with the same sort of bonds among anions, only the lowest counts, and none does where a lower way was left unjoined. Two sites that lead to one form and hop count once. Each quantity is over the sites that have it in all the methods shown, if there are at least four, and a method that lacks over a fifth of its sites isn't shown. Any groups are by the metals about the defect's anion at the start.", "film's_making": "The film is modelled by 7 cubic, periodic and stoichiometric cells of 174 atoms, with no surface and no hydrogen of their own. A learned potential cooled each from a melt, at 10 K/ps from 1,900 to 700 K, at no pressure. 1 more of this film's cells was dropped for beginning to crystallise. r²SCAN relaxed the cells to zero pressure, though a cube keeps a shear stress of about 1 GPa, and aged them: it put a vacancy (neutral, and +2) or a proton at each O, or a hydride beside each metal atom, relaxed, undid that and relaxed again, and kept any form that was over 0.04 eV lower with no O–O or metal–metal bond. A wider search can still find lower ones. A sputtered or ALD film isn't made so, and its structure may differ.", "known_errors": {"hops": "At 14 sites of seven such defects in two compositions, r²SCAN's search was repeated with about twice the starts and paths. Two, of F and Cl in an O's place, found lower starts and hadn't ended. Of the others' 14 lowest barriers, eight stayed within 0.05 eV, and six fell, by 3 to 23%, so a lower hop is often missed. Converged again in cells four times as large, in r²SCAN at the lower cutoff, 13 barriers moved by 0.06 eV (root mean square; 4% of their mean), and one of them by about 20%. Another, which moves 26 atoms, didn't converge there. At the same structures, 94 r²SCAN barriers, none of them O₂'s, differed in VASP by 0.05 eV (root mean square; 4% of their mean), and the oxide ion's by 9%. Against the RPA at the same structures, 131 barriers of F, Cl, N₂ and the oxide ion differed by 8% in r²SCAN, 4% in HSE06, 5% in DD-PBE0 and 14% in HISS (root mean squares, over their mean of 1.3 eV). These defects' prefactors weren't tested, and nor was the harmonic approximation."}, "lab_check": {"hops": "We know of no measured barrier or rate that is surely this defect's, so these values are unchecked."}, "density_g/cm³": 6.37, "sites": "14 in 7 cells, each an O that was chosen at random, apart from its cell's others", "sites_at_which_a_hop_was_found,_by_charge": {"+1": 14}, "the barrier of the lowest hop found at charge +1 (F moves to another place), in eV": {"sites": 12, "mean": {"r²SCAN": 1.58, "HSE06": 1.59, "DD-PBE0": 1.59, "HISS": 1.66, "HSE06, relaxed": 1.59}, "standard_deviation": {"r²SCAN": 0.62, "HSE06": 0.6, "DD-PBE0": 0.61, "HISS": 0.65, "HSE06, relaxed": 0.61}, "least": {"r²SCAN": 0.65, "HSE06": 0.68, "DD-PBE0": 0.68, "HISS": 0.72, "HSE06, relaxed": 0.69}, "most": {"r²SCAN": 2.54, "HSE06": 2.44, "DD-PBE0": 2.44, "HISS": 2.46, "HSE06, relaxed": 2.45}}, "log10 of the rate per second of the lowest hop found at charge +1 (F moves to another place), at 100 °C": {"sites": 12, "mean": {"r²SCAN": -8.2, "HSE06": -8.4, "DD-PBE0": -8.4, "HISS": -9.3, "HSE06, relaxed": -8.3}, "standard_deviation": {"r²SCAN": 8.2, "HSE06": 8.0, "DD-PBE0": 8.0, "HISS": 8.5, "HSE06, relaxed": 8.1}}, "log10 of the rate per second of the lowest hop found at charge +1 (F moves to another place), at 250 °C": {"sites": 12, "mean": {"r²SCAN": -2.1, "HSE06": -2.2, "DD-PBE0": -2.2, "HISS": -2.9, "HSE06, relaxed": -2.2}, "standard_deviation": {"r²SCAN": 5.8, "HSE06": 5.7, "DD-PBE0": 5.7, "HISS": 6.0, "HSE06, relaxed": 5.7}}, "log10 of the rate per second of the lowest hop found at charge +1 (F moves to another place), at 400 °C": {"sites": 12, "mean": {"r²SCAN": 1.3, "HSE06": 1.2, "DD-PBE0": 1.2, "HISS": 0.7, "HSE06, relaxed": 1.2}, "standard_deviation": {"r²SCAN": 4.5, "HSE06": 4.4, "DD-PBE0": 4.4, "HISS": 4.7, "HSE06, relaxed": 4.4}}}